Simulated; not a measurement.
{"formula": "Al3S3I", "space_group": "Pnma", "property": "orbital make-up of the electronic states", "method": {"name": "r²SCAN+rVV10, with Löwdin's projections of the states", "program": "our DFT code", "known_error": "In our tests on 61 crystals, our DFT code and VASP agreed within 0.05 eV on a centre and 1 point on a share nine times in ten, but another choice of orbitals often changes a share by 10 to 60% of itself, and typically moves a centre by 0.1 eV, or by 0.3 for an early metal's d and 0.7 for a metal's p."}, "notes": ["Our DFT code projects the states on free atoms' orbitals, made orthogonal by Löwdin's method, and our own script averages over energy, so counts and shares are approximate.", "A shell's centre is the mean energy of the middle 80% of its filled states, over all its element's atoms, and its marks are the means around their 10% and 90% points. Its count includes its share of the bonds, so a formally empty shell has one too.", "Energies are from the valence-band top, and states are counted down to −17 eV. A shell may have gaps between its marks, so its centre is a mean and needn't be a level. Weight in a distant band can pull a mark far out, and the centre too.", "The shares of the highest filled and the lowest empty state are means over any states that are degenerate with them. Those within 0.3 eV can differ, since a flatter band nearby can outweigh that state.", "The rest of the states lies in shells that aren't named, such as most elements' outer s, or in no orbital, as between the atoms.", "These states are calculated without spin–orbit coupling, which would split I 5p.", "The remaining notes are on the crystal's structure and ground state.", "The gap in r²SCAN+rVV10 is typically 20 to 30% too narrow, by our tests."], "caution": "The crystal's structure or ground state is in some doubt; see the notes after the results.", "structure": {"cell": {"a": 10.637, "b": 3.698, "c": 17.923}, "sites": [["Al", "4c", 0.0235, 0.25, 0.1158], ["Al", "4c", 0.197, 0.25, 0.6275], ["Al", "4c", 0.1306, 0.25, 0.9882], ["S", "4c", 0.0987, 0.25, 0.8596], ["S", "4c", 0.234, 0.25, 0.5025], ["S", "4c", 0.2085, 0.25, 0.1828], ["I", "4c", 0.4692, 0.25, 0.8447]], "relaxed_in": "r²SCAN+rVV10", "starting_structure": "a guess, made by putting other elements into a known structure and scaling its cell"}, "values": {"filled_shells": {"Al 3p": {"electrons_per_atom": 1.7, "centre_eV": null, "lower_mark_eV": null, "upper_mark_eV": -1.5}, "S 3p": {"electrons_per_atom": 4.7, "centre_eV": -4.02, "lower_mark_eV": null, "upper_mark_eV": -2.1}, "I 5p": {"electrons_per_atom": 5.3, "centre_eV": -2.21, "lower_mark_eV": -4.1, "upper_mark_eV": -0.7}}, "shares_within_0.3_eV_of_the_valence_band_top_percent": {"I 5p": 50, "S 3p": 20, "Al 3p": 15, "the rest": 15}, "shares_within_0.3_eV_of_the_conduction_band_bottom_percent": {"Al 3p": 56, "S 3p": 11, "I 5p": 2, "the rest": 31}, "shares_of_the_highest_filled_state_percent": {"I 5p": 95, "Al 3p": 2, "S 3p": 2, "the rest": 1}, "shares_of_the_lowest_empty_state_percent": {"Al 3p": 63, "S 3p": 8, "I 5p": 1, "the rest": 28}}, "ground_state": {"method": "r²SCAN+rVV10", "program": "our DFT code", "energy_above_hull_meV_per_atom": 67, "magnetic_order": "none"}, "notes_on_the_results": {"notes": ["Part of Al 3p lies far down, among the s bands, which pull its lower mark down to −14.1 eV, and can pull its centre too, which comes out at −6.22 eV, so neither is given as a value.", "Part of S 3p lies far down, among the s bands, which pull its lower mark down to −6.4 eV, so that isn't given as a value.", "The remaining notes are on the crystal's structure and ground state.", "The crystal's relaxation moved far from the starting structure."]}, "run_times": {"this_property": ["Our DFT code, r²SCAN+rVV10 single point with density of states (28 atoms, 63 k-points, 360-point k-mesh for the density of states): 86 s on 16 vCPUs (Intel Xeon)."]}}